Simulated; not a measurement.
{"reaction": "WCl3F2 + HF → WCl2F3 + HCl", "what": "Protolysis in the gas: the F of HF takes the place of Cl on W, and that leaves with its H.", "about": "One reaction of two uncharged molecules in the gas. The first is a precursor for atomic layer or chemical vapour deposition, a fragment of one or the product of its earlier exchanges, and the other a co-reactant, etchant, by-product or radical that it may meet. Such reactions run where doses overlap, and are only analogues of those on a surface. The reaction was listed by rule, so the same pair may react faster in another way, and its molecules may never have been made. Each is taken as a monomer, though some, such as BH3 and many of Al's, dimerise. Formulas show which atoms are joined, and no multiple bonds.", "method": {"program": "PySCF 2.15.1, in Gaussian basis sets with density fitting. Elements beyond Kr have scalar-relativistic core potentials, and lighter ones no relativity.", "search": "The learned potential OrbMol-v2 searched each molecule's shapes, conformers and spins. It sought the path from random guesses with the bonds half made, and by drawing the free molecules together, and followed each saddle down on both sides. Isomers of one complex are taken to interconvert freely.", "structures": "The lowest few forms of each molecule and the lowest path's saddles were relaxed in ωB97X-D3(BJ), in def2-TZVP with def2-SVP on C and H. So were that path's intermediates, and the reactants' complex and the deepest one where the potential binds them by over 34 kJ/mol, in one whole spin. That functional also gave the harmonic vibrations (by finite differences), the dipoles, the Mayer bond orders and the Hirshfeld charges, whose free atoms are spherical, spin-restricted Hartree–Fock ones.", "energies": "Single points on those structures in def2-TZVPD, with no counterpoise correction. ωB97M-V is the main method, and each molecule has the spin that is lowest in it. Open shells are unrestricted, and so is a singlet saddle, pair's complex or molecule with a partly filled d shell, where ωB97X-D3(BJ) finds that lower. Those states were tested for stability only in that functional, from which the others start. The d⁰ molecules of Cr, Ru and Os were tested too, unless a doubt says otherwise, but are taken as open shells only where all four functionals prefer that by 8 kJ/mol or more, since exact exchange favours it. Other singlet molecules are restricted and untested. r²SCAN has no exact exchange, and usually puts barriers too low. Spin–orbit coupling is left out, but for the levels of free O, OH and halogen atoms, which are from separate first-order PBE0 runs in our DFT code.", "CCSD(T)": "On restricted Hartree–Fock orbitals with a frozen core, in def2-TZVPP, plus MP2's change on going to def2-QZVPP. It isn't extrapolated to a complete basis. Transition metals' outer s and p shells, and the d shells of Ga to Br and In to I, are correlated in these valence bases with no counterpoise correction, which overbinds their saddles and complexes (by up to 26 kJ/mol, or 39%, in a few tests in MP2).", "thermal_terms": "Ideal gases at 1 bar, of rigid rotors with unscaled harmonic vibrations, each in one conformer. The entropy of modes under about 100 cm⁻¹ is damped by Grimme's formula. All the methods share these terms.", "rates": "Transition-state theory from the free reactants over each saddle, with Eckart's tunnelling. That is in series with their meeting, as hard spheres 5 Å across, and with the products' parting, by detailed balance with such a meeting (or for a single product, with its falling apart at kT/h). They're forward rates, in the limit of high pressure, with any complex in a steady state. An error of 10 kJ/mol changes one eightfold at 300 °C. The shared entropies' error can be tenfold too, and isn't in the spread."}, "known_errors": ["Against measurements on small molecules, ωB97M-V missed three of our five marks. Its reaction enthalpies are off by 7 kJ/mol on average (8%) in 27 cases with no transition metal, which passed, and by 20 (24%) in 14 with one, which missed. Its 16 rates of abstraction are off threefold on average, which passed. Its 12 other rates are off twentyfold, and their changes between like cases by 106%, which missed. The worst are its only two of transition metals: Ti(NMe2)4 with NH3 is ten million times too slow, for no known reason, and Fe(CO)4 with H2, which changes spin, 20,000 times too fast. Its 20 activation energies are off by 7 kJ/mol (42%), which missed. In that order CCSD(T), which lacks that Ti case, is off by 6%, 16%, elevenfold, eightfold and 21%. Four more cases have no calculated rate. Nearly all the rates are of silanes and germanes, and none is of Mo, W, Ru, Rh or Ir, nor of an exchange between centres, a silylation, an addition to an oxo or a transfer of O.", "In 47 random cases with a rate, most of them small, a separate search from other random starts gave one over ten times higher in 1 (2%), by 300,000 times, and over ten times lower in 2.", "DFT refines only the potential's lowest saddle for a stage, unless that fails. "], "molecules": {"WCl3F2": {"spin": "doublet", "reacting_bonds": ["W–Cl 2.22 Å, order 1.25"], "charges_e": ["W +0.70"], "dipole_D": 0.11, "symmetry_number": 2}, "HF": {"spin": "singlet", "reacting_bonds": ["H–F 0.93 Å, order 0.97"], "dipole_D": 1.9, "symmetry_number": 1}, "WCl2F3": {"spin": "doublet", "reacting_bonds": ["W–F 1.89 Å, order 0.94"], "charges_e": ["W +0.77"], "dipole_D": 0.17, "symmetry_number": 1}, "HCl": {"spin": "singlet", "reacting_bonds": ["H–Cl 1.28 Å, order 0.99"], "dipole_D": 1.26, "symmetry_number": 1}}, "reaction_enthalpy_at_298_K_kJ_mol": {"ωB97M-V": -10.6, "PW6B95-D3(BJ)": -3.0, "PBE0-D3(BJ)": -0.3, "r²SCAN-D4": -8.8, "CCSD(T)": -2.6, "range": "10.3 kJ/mol, of values near zero", "signs": "too near zero to tell"}, "of_which_zero_point_kJ_mol": -4.4, "reaction_entropy_at_298_K_J_mol_K": 10.0, "ωB97M-V_reaction_free_energy_at_1_bar_kJ_mol": {"100 °C": -14.4, "200 °C": -15.5, "300 °C": -16.6, "400 °C": -17.8}, "paths": [{"whole_spin": "doublet", "tries": 216, "path": "The lowest found. A lower one may exist.", "stages": [{"saddle_between": "the reactants' complex and the products' complex, by descents in DFT", "imaginary_mode_cm-1": "613i", "enthalpy_over_the_free_reactants_at_298_K_kJ_mol": {"ωB97M-V": -26.7, "PW6B95-D3(BJ)": -19.4, "PBE0-D3(BJ)": -22.6, "r²SCAN-D4": -38.0, "CCSD(T)": -18.9, "range": "19.1 kJ/mol, 76% of their mean size", "signs": "agree"}, "of_which_zero_point_kJ_mol": -3.0, "entropy_at_298_K_J_mol_K": -148.1, "parting": ["W–Cl 2.55 Å, order 0.51", "H–F 1.29 Å, order 0.30"], "forming": ["W–F 2.06 Å, order 0.55", "H–Cl 1.46 Å, order 0.63"], "charge_on_the_first_reactants_atoms_e": 0.05, "spin_on_them": 0.97, "structure_Å": "W 0.00 0.00 0.00; Cl 1.04 1.45 -1.38; Cl -2.32 -0.06 -1.05; Cl 1.77 -0.36 1.33; F -0.77 1.31 1.03; F 0.26 -1.45 -1.09; F -1.27 -1.26 1.02; H -2.14 -0.90 0.13"}], "lowest_complexes_found": [{"what": "the reactants' complex", "enthalpy_over_the_free_reactants_at_298_K_kJ_mol": {"ωB97M-V": -49.1, "PW6B95-D3(BJ)": -43.2, "PBE0-D3(BJ)": -41.4, "r²SCAN-D4": -50.7, "range": "9.3 kJ/mol, 20% of their mean size", "signs": "agree"}, "entropy_at_298_K_J_mol_K": -130.7, "parting": ["W–Cl 2.35 Å, order 0.91", "H–F 0.95 Å, order 0.88"], "forming": ["W–F 2.33 Å, order 0.24", "H–Cl 2.32 Å, order 0.08"], "charge_on_the_first_reactants_atoms_e": -0.15, "spin_on_them": 0.99}]}], "rates": {"°C": [100, 200, 300, 400], "log10_rate_constant_cm3_per_molecule_and_s": {"ωB97M-V": [-10.4, -11.0, -11.4, -11.6], "PW6B95-D3(BJ)": [-11.4, -11.8, -12.0, -12.2], "PBE0-D3(BJ)": [-11.0, -11.5, -11.8, -11.9], "r²SCAN-D4": [-9.4, -9.9, -10.4, -10.7], "CCSD(T)": [-11.5, -11.9, -12.1, -12.2], "range": [2.1, 2.0, 1.7, 1.5]}, "ωB97M-V_log10_chance_per_collision": [-1.1, -1.8, -2.2, -2.4], "ωB97M-V_limited_at_300_°C_by": "a saddle", "ωB97M-V_tunnelling_factor_at_the_highest_saddle": [1.0, 1.0, 1.0, 1.0]}, "doubts": ["An open 5d shell has strong spin–orbit coupling, which is left out, and can move these energies by tens of kJ/mol.", "Some of these results are doubtful; see the notes after them."], "notes_on_the_results": {"doubts": ["Its highest saddle lies below the free reactants in electronic energy, where transition-state theory overstates the rate. No barrier was sought on the way into the complex before it."]}, "run_times": ["search over shapes, conformers and spins, with the learned potential OrbMol-v2, 4 runs (2 to 6 atoms): 10 to 23 s each on 4 vCPUs (AMD EPYC).", "ωB97X-D3(BJ) relaxations and vibrations, and single points in four functionals, in PySCF, 2 runs (6 atoms): 1,389 to 2,186 s each on 16 vCPUs (Intel Xeon).", "ωB97X-D3(BJ) relaxations and vibrations, and single points in four functionals, in PySCF, 2 runs (2 atoms): 8 to 10 s each on 4 vCPUs (AMD EPYC).", "search for a reaction's path, with the learned potential OrbMol-v2, 2 runs (8 atoms): 99 to 253 s each on 16 vCPUs (AMD EPYC, Intel Xeon).", "ωB97X-D3(BJ) saddle search and vibrations, and single points in four functionals, in PySCF (8 atoms): 4,245 s on 8 vCPUs (AMD EPYC).", "ωB97X-D3(BJ) relaxation of a complex, its vibrations, and single points in four functionals, in PySCF (8 atoms): 2,282 s on 8 vCPUs (AMD EPYC).", "CCSD(T) in a triple-zeta basis, and MP2 in that and a quadruple-zeta one, in PySCF (8 atoms): 8,943 s on 32 vCPUs (AMD EPYC).", "CCSD(T) in a triple-zeta basis, and MP2 in that and a quadruple-zeta one, in PySCF, 2 runs (6 atoms): 2,914 to 4,301 s each on 16 vCPUs (AMD EPYC, Intel Xeon).", "CCSD(T) in a triple-zeta basis, and MP2 in that and a quadruple-zeta one, in PySCF, 2 runs (2 atoms): 4 s each on 4 vCPUs (AMD EPYC)."]}